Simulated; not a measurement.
{"material": "amorphous Si₆₀Y₄₀ oxynitride with 36% N", "family": "silicate, aluminate and oxynitride glasses", "design": {"Al": 0, "Mg": 0, "Sr": 0, "La": 0, "Y": 40, "Sc": 0, "Ta": 0, "Ti": 0, "nitrogen": 36}, "nominal_atomic_percent": {"Si": 23.76, "Y": 15.84, "O": 38.66, "N": 21.75}, "method": "One small cell of this glass, which a learned potential quenched from the melt. r²SCAN in the DFT code relaxed the atoms without spin, in a cell whose volume the potential had set, and HSE06 was run on the result. A gap lies between a cell's highest filled and lowest empty levels at Γ, so tail and defect states count. The formation energy is from the elements' crystals and O₂ and N₂ molecules, with no correction. The quench is many orders of magnitude faster than any real melt's, and the glass has no hydrogen or pores, so a deposited film may be denser or lighter. This composition may crystallise, unmix or lose nitrogen when it is really melted.", "check_against_measurements": "None of these values has been checked against measurements.", "atoms_in_the_cell": {"N": 18, "O": 31, "Si": 20, "Y": 12}, "shows_crystalline_order": false, "formation_energy_ev_per_atom": -2.527, "r2scan_gap_ev": 3.421, "hse06_gap_ev": 4.326, "relaxation": {"converged": true, "steps": 7, "energy_change_ev": -0.123, "largest_force_left_ev_per_angstrom": 0.042}, "structure_from_the_learned_potential": {"cubic_cell_side_angstrom": 10.157, "positions_angstrom": {"N": [[5.644, 9.448, 3.601], [2.807, 9.012, 3.243], [4.87, 3.958, 1.067], [8.157, 1.372, 7.81], [6.247, 0.751, 5.808], [5.915, 2.127, 3.179], [1.808, 8.534, 5.811], [1.487, 9.096, 8.427], [4.042, 9.616, 7.23], [4.703, 5.907, 7.115], [0.986, 2.602, 1.019], [6.232, 6.319, 0.267], [8.995, 1.242, 2.709], [3.059, 1.815, 9.317], [6.495, 9.393, 8.235], [1.23, 1.273, 3.603], [10.028, 8.862, 3.745], [3.498, 1.435, 1.864]], "O": [[9.079, 7.92, 6.502], [1.338, 4.698, 5.011], [6.185, 8.027, 6.11], [7.926, 3.031, 5.824], [6.633, 4.088, 9.214], [0.9, 7.556, 0.632], [8.092, 5.627, 7.255], [4.755, 7.222, 2.35], [9.639, 4.617, 9.853], [7.605, 4.521, 1.701], [6.154, 1.297, 9.964], [0.793, 5.364, 2.042], [9.033, 0.607, 5.396], [8.899, 7.361, 8.956], [2.981, 3.312, 7.128], [9.942, 3.611, 3.413], [9.176, 5.887, 3.988], [1.691, 10.132, 0.698], [5.86, 8.974, 0.776], [2.287, 4.724, 9.884], [8.42, 10.141, 10.006], [0.748, 2.937, 8.504], [3.573, 3.67, 3.435], [1.606, 6.74, 3.845], [1.767, 1.033, 6.845], [0.621, 5.957, 7.437], [3.295, 8.079, 0.055], [4.178, 7.224, 4.769], [7.556, 7.638, 2.227], [6.499, 5.873, 4.75], [3.774, 1.039, 4.505]], "Si": [[5.451, 0.855, 4.259], [6.122, 7.524, 1.419], [7.802, 1.447, 6.146], [1.77, 8.687, 10.026], [1.423, 8.354, 4.185], [9.816, 0.346, 3.918], [5.372, 6.556, 5.707], [9.351, 6.648, 7.509], [0.161, 2.289, 2.515], [0.901, 3.848, 9.967], [6.376, 4.634, 0.636], [4.526, 2.883, 2.358], [5.646, 9.544, 6.768], [4.381, 8.337, 3.536], [7.254, 0.566, 9.012], [2.278, 1.505, 0.641], [2.133, 2.182, 7.968], [2.787, 0.565, 3.198], [2.366, 9.536, 7.017], [0.516, 5.268, 3.676]], "Y": [[6.571, 6.95, 8.333], [9.485, 9.477, 8.051], [4.297, 4.055, 8.864], [8.529, 3.654, 8.091], [2.361, 6.324, 6.209], [2.704, 6.26, 1.402], [9.179, 6.409, 0.979], [4.458, 9.938, 9.531], [7.11, 0.444, 1.759], [8.079, 7.71, 4.458], [7.647, 4.094, 3.888], [2.408, 2.859, 5.023]]}}, "structure_relaxed_by_dft": {"cubic_cell_side_angstrom": 10.157, "positions_angstrom": {"N": [[5.625, 9.462, 3.566], [2.786, 9.007, 3.261], [4.88, 3.909, 1.06], [8.153, 1.348, 7.796], [6.246, 0.72, 5.793], [5.925, 2.138, 3.194], [1.751, 8.565, 5.83], [1.506, 9.184, 8.466], [4.04, 9.602, 7.215], [4.725, 5.878, 7.115], [1.007, 2.624, 1.031], [6.138, 6.295, 0.254], [8.979, 1.278, 2.721], [3.072, 1.824, 9.328], [6.484, 9.364, 8.23], [1.227, 1.274, 3.606], [10.006, 8.868, 3.722], [3.504, 1.449, 1.889]], "O": [[9.057, 7.871, 6.507], [1.323, 4.673, 5.013], [6.186, 8.008, 6.091], [7.92, 3.004, 5.791], [6.633, 4.087, 9.213], [0.904, 7.6, 0.648], [8.127, 5.593, 7.286], [4.729, 7.215, 2.354], [9.644, 4.621, 9.864], [7.608, 4.538, 1.668], [6.198, 1.274, 9.966], [0.847, 5.398, 2.048], [9.026, 0.562, 5.394], [8.902, 7.352, 8.968], [2.997, 3.318, 7.15], [9.954, 3.64, 3.374], [9.17, 5.89, 3.931], [1.695, 10.157, 0.753], [5.874, 8.962, 0.768], [2.289, 4.754, 9.869], [8.448, 10.11, 9.977], [0.753, 2.943, 8.517], [3.605, 3.682, 3.467], [1.566, 6.745, 3.932], [1.788, 1.065, 6.83], [0.653, 5.998, 7.477], [3.286, 8.114, 0.062], [4.166, 7.231, 4.787], [7.523, 7.581, 2.211], [6.49, 5.858, 4.731], [3.773, 1.038, 4.497]], "Si": [[5.446, 0.859, 4.256], [6.088, 7.509, 1.41], [7.793, 1.427, 6.135], [1.774, 8.736, 10.054], [1.394, 8.366, 4.195], [9.808, 0.359, 3.901], [5.369, 6.534, 5.7], [9.363, 6.629, 7.534], [0.171, 2.3, 2.514], [0.909, 3.864, 9.969], [6.359, 4.626, 0.635], [4.533, 2.88, 2.377], [5.647, 9.514, 6.755], [4.367, 8.336, 3.54], [7.273, 0.518, 9.004], [2.302, 1.523, 0.66], [2.138, 2.191, 7.98], [2.788, 0.559, 3.194], [2.363, 9.557, 7.021], [0.526, 5.273, 3.676]], "Y": [[6.578, 6.941, 8.338], [9.511, 9.485, 7.976], [4.293, 4.076, 8.855], [8.508, 3.628, 8.116], [2.343, 6.348, 6.2], [2.714, 6.303, 1.36], [9.198, 6.427, 1.011], [4.476, 9.933, 9.505], [7.095, 0.435, 1.734], [8.068, 7.694, 4.468], [7.642, 4.057, 3.842], [2.438, 2.855, 5.036]]}}, "run_times": ["a learned potential's quench at 7 K/ps in LAMMPS, 4 melts to a run, 4 runs (399 atoms): 2,966 to 3,333 s each on 4 vCPUs (AMD EPYC, Intel Xeon).", "a learned potential's quench of 6 small cells in LAMMPS (78 atoms): 165 s on 4 vCPUs (AMD EPYC).", "r²SCAN relaxation, 6 runs (78 to 81 atoms): 28 to 60 s each on 16 vCPUs (AMD EPYC, Intel Xeon).", "r²SCAN single point, 6 runs (78 to 81 atoms): 7 to 26 s each on 16 vCPUs (AMD EPYC, Intel Xeon).", "HSE06 single point, 6 runs (78 to 81 atoms): 14 to 28 s each on 16 vCPUs (AMD EPYC, Intel Xeon)."]}